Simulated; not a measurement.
{"material": "P4₂/mnm GeO₂(110) on I-42d CuGaSe₂(101)", "family": "junctions of semiconductors and insulators", "design": {"substrate": "CuGaSe2", "film": "GeO2", "fit": 1}, "method": "One abrupt interface between two stoichiometric slabs in vacuum, at 0 K, with the film strained to the substrate. Indices are on the axes of each space group's standard setting. Each crystal was relaxed beforehand in r²SCAN+rVV10 in VASP. The learned potential PET-MAD ranked its faces and endings, and with D3 chose the arrangement, and but for magnetic metals and some other magnets set the film's thinning and inner displacements and each slab's far face, which DFT holds as they are. r²SCAN+rVV10 in our DFT code (PAW, 480 eV, dipole correction) relaxed up to 6 Å on each side of the interface, and the same atoms of each slab alone, for up to three pairs of endings. The values are those of the pair with the highest work of separation less the cost of its two cuts, which is the potential's less what the bare slabs gain in DFT. Band edges are those of the unstrained bulk crystals in HSE06, plus any spin–orbit shift from r²SCAN in VASP, lined up by the atoms' potentials in each slab's middle, and followed to the interface along any field there.", "check_against_measurements": {"summary": "The valence offsets were compared with published measurements on 103 pairs, whatever face was measured, and the conduction offsets on 40, many of them derived from measured gaps. They were 0.91 and 0.93 eV off (root mean square). Half of the valence offsets were within 0.38 eV, but 19 missed by over 1 eV, and the worst by 3.9 eV. Sorted afterwards, those with a face that is said to be made neutral by a partly filled plane, or with a warning of a field, did no better than predicting no change, and those with a gap of over 6 eV were about 1.2 eV off. The work and the dipole are unchecked. About a fifth of the library was added after this comparison: most of its magnets, ordered alloys and semimetals, every crystal of over 24 atoms, and those with Pr, Nd or a noble gas.", "properties": {"valence offset": {"bar": "missed, with a mean error in a change of 0.92 eV, against a bar of 0.35 and 1.76 for predicting no change", "least_change_taken_as_resolved": "0.95 eV"}, "conduction offset": {"bar": "missed, with a mean error in a change of 0.70 eV, against a bar of 0.35 and 1.42 for predicting no change", "least_change_taken_as_resolved": "0.95 eV"}}}, "known_limit": "Our DFT code often warns that a k-mesh, which is shifted off Γ, lacks the crystal's symmetry. For 107 bulk crystals with that warning, the HSE06 gaps were within 0.1 eV of VASP's. Its effect on the slabs is untested.", "warnings": ["Nothing tests how far the two crystals would react in time, or whether this interface could be grown. Other faces, endings or oxygen contents can give very different values."], "caution": "Some of these results are doubtful; see the notes after them.", "substrate": {"formula": "CuGaSe2", "space_group": "I-42d", "lattice_lengths_A": [5.594, 5.594, 11.04], "face": "(101)", "cells_in_the_ending": 1, "outer_planes_before_relaxing": "Se, Ga at 0.6 Å, Se at 1.3 Å, Ga at 1.9 Å", "on_the_relaxed_bare_face": "each element's outermost atom lies at a depth of 0.0 Å for Se, 1.2 Å for Ga and 3.0 Å for Cu", "hse06_gap_eV": 1.36, "r2scan_rvv10_gap_without_spin_orbit_coupling_eV": 0.59, "spin_orbit_coupling_included": true, "bare_ionisation_energy_eV": 5.65, "bare_electron_affinity_eV": 4.28}, "film": {"formula": "GeO2", "space_group": "P4_2/mnm", "lattice_lengths_A": [4.4, 4.4, 2.875], "face": "(110)", "cells_in_the_ending": 1, "outer_planes_before_relaxing": "O, Ge₂O₂ at 1.2 Å, O at 2.4 Å", "on_the_relaxed_bare_face": "each element's outermost atom lies at a depth of 0.0 Å for O and 1.1 Å for Ge", "note": "The lattice lengths are the unstrained crystal's, and the bare levels the strained film's.", "hse06_gap_eV": 3.75, "r2scan_rvv10_gap_without_spin_orbit_coupling_eV": 2.51, "spin_orbit_coupling_included": true, "bare_ionisation_energy_eV": 9.52, "bare_electron_affinity_eV": 5.77}, "fit": "2 cells of GeO₂(110) on 1 of CuGaSe₂(101), with [001] along [010], in 34.6 Å² and 112 atoms; the film is strained by −0.5% and −2.7% in the plane and +1.2% along its normal", "values": {"valence_offset_eV": -3.27, "conduction_offset_eV": -0.89, "work_of_separation_J_per_m2": 0.79, "shortest_distance_across_A": 1.96, "interface_dipole_eV": 0.6, "alignment": "staggered (type II), with the lower conduction edge in GeO₂ and the higher valence edge in CuGaSe₂"}, "standard_errors": {"valence_offset_eV": 0.2, "conduction_offset_eV": 0.2, "interface_dipole_eV": 0.2}, "definitions": {"valence_offset_eV": "The film's valence edge less the substrate's.", "conduction_offset_eV": "The film's conduction edge less the substrate's.", "work_of_separation_J_per_m2": "The energy to part the interface into two relaxed slabs, with the film still strained.", "shortest_distance_across_A": "The shortest distance between an atom of the substrate and one of the film.", "interface_dipole_eV": "How far joining raises the film's levels against the substrate's, from where a common vacuum level puts them.", "standard_errors": "Rough allowances for tied endings, a field in a slab, charge in r²SCAN's bands or a semimetal's gap on the k-mesh. They aren't statistical, and leave out the method's own error."}, "search": ["the learned potential PET-MAD, with D3's dispersion, relaxed 32 placings of 2 pairs of endings, and has a work of separation of 0.78 J/m² for this one", "CuGaSe₂ ends, before relaxing and in one cell of its face, in Se, Ga at 0.6 Å, Se at 1.3 Å, Ga at 1.9 Å", "GeO₂ ends, before relaxing and in one cell of its face, in O, Ge₂O₂ at 1.2 Å, O at 2.4 Å"], "other_endings": ["in the same DFT with CuGaSe₂ ending in Cu, Se at 0.6 Å, Cu at 1.2 Å, Se at 1.9 Å, which ranks 0.06 J/m² behind: valence offset −3.03 eV, conduction offset −0.64 eV, dipole +0.95 eV and work of separation 0.73 J/m², with a bare ionisation energy of 5.54 eV for CuGaSe₂ and O–Cu nearest across (its joined cell's furthest atom, of Cu, moved 0.61 Å; less sure, for charge in r²SCAN's own bands)"], "bonding": "shortest distance across 1.96 Å (O–Ga, the film's atom first); contacts within 1.17 times their covalent radii and 0.7 Å of both atoms' shortest: O–Ga 2.9 per nm² at 1.96 Å, Ge–Se 2.9 per nm² at 2.56 Å", "structure": {"cell_A": [[5.594, 0.0, 0.0], [2.797, 6.188, 0.0], [0.0, 0.0, 57.6]], "symbols": "Cu Se Cu Se Ga Se Ga Se Cu Se Cu Se Ga Se Ga Se Cu Se Cu Se Ga Se Ga Se Cu Se Cu Se Ga Se Ga Se Cu Se Cu Se Ga Se Ga Se O Ge Ge O O O O Ge Ge O O O O Ge Ge O O O O Ge Ge O O O O Ge Ge O O O O Ge Ge O O O O Ge Ge O O O O Ge Ge O O O O Ge Ge O O O O Ge Ge O O O O Ge Ge O O O O Ge Ge O O O", "substrate_atoms": 40, "positions_from_the_learned_potential_A": [[5.51, 0.38, 7.77], [3.81, 1.67, 7.08], [5.27, 2.95, 8.37], [4.3, 5.23, 8.66], [2.88, 1.01, 9.17], [1.42, 2.84, 9.92], [2.8, 4.75, 10.51], [4.19, 0.42, 11.15], [5.59, 2.27, 11.75], [4.22, 4.13, 12.38], [5.59, 5.99, 13.0], [1.4, 1.65, 13.61], [2.8, 3.53, 14.25], [6.97, 5.39, 14.87], [5.59, 1.06, 15.5], [4.2, 2.94, 16.14], [5.59, 4.79, 16.74], [1.42, 0.47, 17.37], [2.8, 2.33, 17.99], [6.99, 4.18, 18.6], [2.8, 6.06, 19.24], [4.17, 1.73, 19.86], [5.59, 3.59, 20.49], [4.2, 5.47, 21.13], [2.8, 1.13, 21.73], [1.42, 2.99, 22.36], [2.8, 4.86, 22.98], [4.2, 0.52, 23.59], [5.59, 2.4, 24.23], [4.17, 4.26, 24.85], [5.59, 6.12, 25.48], [1.4, 1.82, 26.11], [2.85, 3.62, 26.79], [7.04, 5.5, 27.29], [5.61, 1.18, 27.97], [4.21, 3.02, 28.66], [5.55, 4.99, 29.15], [1.36, 0.58, 29.82], [2.69, 2.45, 30.52], [7.14, 4.62, 30.88], [3.6, 4.99, 50.52], [3.61, 1.89, 49.1], [7.8, 4.98, 49.42], [2.21, 3.04, 49.41], [2.21, 0.74, 49.4], [3.61, 4.98, 48.05], [3.61, 1.89, 47.3], [3.61, 4.98, 46.17], [2.21, 1.89, 46.05], [2.21, 0.01, 46.11], [2.21, 3.77, 46.1], [3.61, 1.89, 44.88], [3.61, 4.99, 44.18], [3.61, 1.89, 42.96], [7.8, 4.99, 42.96], [2.21, 3.1, 42.96], [2.21, 0.69, 42.95], [3.61, 4.99, 41.73], [3.61, 1.9, 41.03], [3.61, 4.99, 39.81], [2.21, 1.89, 39.81], [2.21, 0.0, 39.81], [2.21, 3.79, 39.81], [3.61, 1.89, 38.58], [3.61, 4.99, 37.89], [3.61, 1.89, 36.68], [7.78, 4.99, 36.7], [2.21, 3.11, 36.63], [2.22, 0.69, 36.66], [3.62, 5.03, 35.5], [3.62, 1.82, 34.68], [3.61, 5.01, 33.73], [2.17, 1.86, 33.51], [5.0, 6.13, 33.34], [2.27, 3.78, 33.58], [3.52, 1.91, 32.19], [6.4, 4.99, 50.52], [6.4, 1.89, 49.1], [5.0, 4.98, 49.42], [5.0, 3.04, 49.41], [5.0, 0.74, 49.4], [6.4, 4.98, 48.05], [6.4, 1.89, 47.3], [6.4, 4.98, 46.17], [5.0, 1.89, 46.05], [5.0, 0.01, 46.11], [5.0, 3.77, 46.1], [6.4, 1.89, 44.88], [6.4, 4.99, 44.18], [6.4, 1.89, 42.96], [5.0, 4.99, 42.96], [5.0, 3.1, 42.96], [5.0, 0.69, 42.95], [6.4, 4.99, 41.73], [6.4, 1.9, 41.03], [6.4, 4.99, 39.81], [5.0, 1.89, 39.81], [5.0, 0.0, 39.81], [5.0, 3.79, 39.81], [6.4, 1.89, 38.58], [6.4, 4.99, 37.89], [6.4, 1.89, 36.67], [5.02, 4.99, 36.7], [5.0, 3.11, 36.63], [5.0, 0.68, 36.67], [6.39, 5.0, 35.41], [6.38, 1.84, 34.76], [6.42, 4.92, 33.44], [5.0, 1.88, 33.41], [7.82, 6.15, 33.38], [4.94, 3.79, 33.42], [6.41, 1.95, 32.34]], "relaxed_positions_A": [[5.51, 0.38, 7.77], [3.81, 1.67, 7.08], [5.27, 2.95, 8.37], [4.3, 5.23, 8.66], [2.88, 1.01, 9.17], [1.42, 2.84, 9.92], [2.8, 4.75, 10.51], [4.19, 0.42, 11.15], [5.59, 2.27, 11.75], [4.22, 4.13, 12.38], [5.59, 5.99, 13.0], [1.4, 1.65, 13.61], [2.8, 3.53, 14.25], [6.97, 5.39, 14.87], [5.59, 1.06, 15.5], [4.2, 2.94, 16.14], [5.59, 4.79, 16.74], [1.42, 0.47, 17.37], [2.8, 2.33, 17.99], [6.99, 4.18, 18.6], [2.8, 6.06, 19.24], [4.17, 1.73, 19.86], [5.59, 3.59, 20.49], [4.2, 5.47, 21.13], [2.8, 1.13, 21.73], [1.42, 2.99, 22.36], [2.8, 4.86, 22.98], [4.2, 0.52, 23.59], [5.59, 2.4, 24.23], [4.17, 4.26, 24.85], [5.59, 6.12, 25.48], [1.4, 1.81, 26.12], [2.85, 3.62, 26.76], [7.04, 5.5, 27.3], [5.62, 1.18, 27.98], [4.2, 3.02, 28.65], [5.52, 5.0, 29.11], [1.35, 0.57, 29.86], [2.71, 2.44, 30.5], [7.14, 4.64, 30.88], [3.6, 4.99, 50.52], [3.6, 1.89, 49.1], [7.8, 4.98, 49.42], [2.2, 3.03, 49.41], [2.21, 0.74, 49.39], [3.6, 4.98, 48.05], [3.6, 1.89, 47.3], [3.6, 4.98, 46.17], [2.21, 1.89, 46.05], [2.21, 0.01, 46.11], [2.21, 3.77, 46.1], [3.6, 1.89, 44.88], [3.6, 4.99, 44.18], [3.6, 1.89, 42.95], [7.8, 4.99, 42.95], [2.21, 3.09, 42.96], [2.21, 0.69, 42.95], [3.6, 4.98, 41.73], [3.6, 1.89, 41.03], [3.6, 4.99, 39.81], [2.21, 1.89, 39.81], [2.21, -0.0, 39.81], [2.21, 3.78, 39.8], [3.6, 1.89, 38.58], [3.6, 4.99, 37.88], [3.61, 1.89, 36.64], [7.77, 4.99, 36.67], [2.21, 3.1, 36.64], [2.21, 0.69, 36.67], [3.61, 5.04, 35.49], [3.61, 1.83, 34.69], [3.6, 5.01, 33.72], [2.16, 1.87, 33.5], [4.99, 6.14, 33.34], [2.26, 3.78, 33.6], [3.52, 1.92, 32.2], [6.4, 4.99, 50.52], [6.4, 1.89, 49.1], [5.0, 4.98, 49.42], [5.0, 3.03, 49.41], [5.0, 0.74, 49.39], [6.4, 4.98, 48.05], [6.4, 1.89, 47.3], [6.4, 4.98, 46.17], [5.0, 1.89, 46.05], [5.0, 0.01, 46.11], [5.0, 3.77, 46.1], [6.4, 1.89, 44.88], [6.4, 4.99, 44.18], [6.4, 1.89, 42.95], [5.0, 4.99, 42.95], [5.0, 3.09, 42.96], [5.0, 0.69, 42.95], [6.4, 4.98, 41.73], [6.4, 1.89, 41.03], [6.4, 4.99, 39.81], [5.0, 1.89, 39.81], [5.0, -0.0, 39.81], [5.0, 3.78, 39.8], [6.4, 1.89, 38.58], [6.4, 4.99, 37.88], [6.4, 1.89, 36.64], [5.03, 4.99, 36.68], [4.99, 3.1, 36.64], [4.99, 0.69, 36.68], [6.39, 5.0, 35.41], [6.38, 1.84, 34.76], [6.41, 4.92, 33.32], [4.98, 1.89, 33.4], [7.81, 6.16, 33.4], [4.94, 3.8, 33.42], [6.4, 1.97, 32.33]], "largest_force_eV_per_A": 0.058}, "notes_on_the_results": {"warnings": ["In r²SCAN's narrower gaps the two crystals' bands overlap, so charge that passes between them may make the offsets too small."]}, "run_times": ["structure search with the learned potential PET-MAD and D3 (112 atoms): 338 s on 16 vCPUs (AMD EPYC).", "r²SCAN+rVV10 potentials and edges of a bulk crystal in our DFT code, 2 runs (6 to 8 atoms): 4 to 7 s each on 16 vCPUs (AMD EPYC).", "HSE06 band edges of a bulk crystal in our DFT code, 2 runs (6 to 8 atoms): 5 to 14 s each on 16 vCPUs (AMD EPYC).", "r²SCAN+rVV10 relaxation of a slab in our DFT code, 5 runs (40 to 112 atoms): 47 to 678 s each on 16 vCPUs (AMD EPYC, Intel Xeon).", "r²SCAN+rVV10 single point of a slab in our DFT code, 5 runs (40 to 112 atoms): 31 to 180 s each on 16 vCPUs (AMD EPYC)."]}